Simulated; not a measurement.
{"formula": "Sr4GaTaO8", "space_group": "Cmmm", "property": "phonon spectrum", "method": {"name": "harmonic phonons by finite displacements in r²SCAN", "program": "The DFT code for the forces and phonopy 4.13 for the interpolation, with our own scripts for the force constants and sums", "known_error": "In our tests of r²SCAN on insulators without moments, the highest optical frequency at Γ, without any longitudinal shift, was typically 1.3% from the measured one (91 crystals) and the entropy at 298 K 1.2% (62), with nine in ten within about 6 and 4%, but one soft polar mode was 30% too low."}, "notes": ["The force constants are from frozen waves at 6 distinct wavevectors, on a superlattice that is at least 11 Å across.", "The LO–TO splitting is from Born charges and ε∞ found by perturbation theory with r²SCAN.", "The sums over the modes are given whether or not the crystal survives to each temperature, and leave out anharmonicity and thermal expansion.", "An instability between the calculated wavevectors could be missed, as could a weak one to a uniform strain.", "The Debye temperature is that of a Debye spectrum with the same mean frequency, and can lie far from the usual one, which rests on the sound waves.", "The dispersion's lines are in the reciprocal axes of the conventional cell, and run from Γ up to the wave that doubles the primitive cell. A point with * is interpolated, which is least sure for the lowest branches, and can make a real mode imaginary. At ζ = 0 the longitudinal modes have their shift for that direction.", "Wavevectors q are in the reciprocal axes of the conventional cell. After ≡ comes the shortest equivalent one.", "The values leave out spin–orbit coupling.", "The remaining notes are on the crystal's structure and ground state.", "In a wide-gap oxide of Ti, V, Nb, Ta, Mo or W, the gap in r²SCAN is typically 0 to 15% below the measured edge of absorption, by our tests."], "values": {"has_imaginary_modes": false, "highest_frequency_cm-1": 852, "optical_frequencies_at_gamma_cm-1": [61, 89, 93, 102, 107, 114, 117, 137, 139, 142, 143, 168, 183, 203, 205, 207, 209, 213, 221, 245, 266, 267, 272, 275, 300, 327, 336, 356, 403, 411, 436, 475, 481, 516, 606, 628, 644, 645, 851], "frequencies_at_zone_boundary_cm-1": {"q = (1, 0, 0) ≡ (0, 1, 0)": [61, 66, 66, 78, 94, 95, 102, 109, 111, 130, 140, 142, 143, 144, 159, 176, 177, 203, 207, 210, 238, 242, 244, 244, 246, 273, 275, 298, 338, 355, 403, 411, 445, 454, 477, 483, 592, 628, 644, 646, 651, 852], "q = (1/2, 1/2, 0)": [72, 85, 86, 88, 98, 103, 116, 124, 127, 146, 155, 156, 163, 167, 173, 173, 174, 196, 207, 226, 229, 230, 231, 246, 290, 302, 303, 322, 357, 371, 388, 399, 427, 452, 455, 503, 536, 560, 581, 689, 772, 837], "q = (0, 0, 1/2)": [74, 80, 81, 89, 101, 102, 105, 118, 127, 136, 139, 155, 171, 171, 173, 182, 203, 204, 213, 216, 217, 232, 242, 249, 292, 296, 302, 345, 362, 371, 371, 390, 413, 464, 473, 496, 508, 564, 586, 688, 776, 838], "q = (1, 0, 1/2) ≡ (0, 1, 1/2)": [79, 80, 87, 101, 101, 104, 119, 124, 133, 149, 152, 152, 160, 161, 167, 174, 185, 191, 191, 214, 219, 236, 237, 240, 282, 307, 310, 316, 354, 367, 383, 426, 431, 448, 456, 489, 549, 564, 584, 688, 765, 837], "q = (1/2, 1/2, 1/2)": [80, 83, 84, 102, 112, 118, 118, 122, 122, 135, 142, 146, 146, 150, 196, 196, 203, 203, 238, 240, 250, 250, 268, 272, 281, 282, 305, 330, 343, 363, 409, 418, 419, 432, 463, 495, 528, 568, 639, 643, 777, 818]}, "dispersion_cm-1": {"(ζ, 0, 0)": {"ζ = 0": [0, 0, 0, 61, 89, 96, 102, 107, 114, 117, 137, 142, 143, 164, 168, 183, 203, 207, 209, 211, 213, 239, 245, 266, 267, 275, 300, 327, 336, 356, 403, 411, 436, 446, 475, 481, 516, 606, 628, 644, 740, 851], "ζ = 1/2*": [73, 81, 87, 91, 102, 103, 110, 125, 126, 144, 149, 157, 157, 162, 173, 181, 188, 204, 205, 216, 220, 233, 236, 246, 291, 296, 310, 328, 356, 369, 389, 394, 430, 439, 478, 493, 530, 560, 584, 689, 773, 837], "ζ = 1": [61, 66, 66, 78, 94, 95, 102, 109, 111, 130, 140, 142, 143, 144, 159, 176, 177, 203, 207, 210, 238, 242, 244, 244, 246, 273, 275, 298, 338, 355, 403, 411, 445, 454, 477, 483, 592, 628, 644, 646, 651, 852]}, "(0, ζ, 0)": {"ζ = 0": [0, 0, 0, 61, 89, 93, 102, 107, 114, 117, 137, 139, 142, 143, 168, 193, 203, 205, 207, 213, 214, 221, 245, 266, 267, 272, 275, 300, 336, 356, 403, 411, 436, 453, 475, 484, 606, 628, 644, 645, 650, 851], "ζ = 1/2*": [42, 42, 75, 77, 80, 99, 100, 102, 110, 112, 140, 140, 149, 153, 165, 166, 184, 198, 213, 221, 222, 237, 237, 259, 260, 273, 275, 299, 345, 347, 407, 408, 443, 457, 465, 490, 598, 628, 644, 645, 651, 851], "ζ = 1": [61, 66, 66, 78, 94, 95, 102, 109, 111, 130, 140, 142, 143, 144, 159, 176, 177, 203, 207, 210, 238, 242, 244, 244, 246, 273, 275, 298, 338, 355, 403, 411, 445, 454, 477, 483, 592, 628, 644, 646, 651, 852]}, "(0, 0, ζ)": {"ζ = 0": [0, 0, 0, 61, 89, 93, 102, 114, 114, 117, 137, 139, 142, 164, 168, 183, 203, 205, 207, 209, 221, 237, 246, 266, 267, 272, 300, 327, 336, 356, 403, 411, 436, 446, 475, 481, 516, 606, 628, 645, 739, 851], "ζ = 1/4*": [48, 49, 84, 84, 90, 95, 108, 110, 121, 132, 144, 148, 153, 154, 172, 183, 200, 201, 211, 215, 228, 232, 243, 262, 270, 273, 324, 335, 343, 352, 393, 404, 423, 458, 474, 488, 513, 588, 595, 675, 757, 846], "ζ = 1/2": [74, 80, 81, 89, 101, 102, 105, 118, 127, 136, 139, 155, 171, 171, 173, 182, 203, 204, 213, 216, 217, 232, 242, 249, 292, 296, 302, 345, 362, 371, 371, 390, 413, 464, 473, 496, 508, 564, 586, 688, 776, 838]}}, "density_of_states": {"bin_width_cm-1": 50, "percent_of_modes": [0, 11, 16, 14, 12, 8, 7, 5, 7, 5, 2, 4, 2, 2, 0, 2, 2, 0]}, "mean_frequency_cm-1": 293, "mean_frequency_by_element_cm-1": {"Sr": 137, "Ga": 240, "Ta": 192, "O": 390}, "debye_temperature_of_the_mean_frequency_K": 562, "widest_gap_cm-1": 38, "branch_groups": [{"branches": 41, "range_cm-1": [0, 780], "kinetic_energy_percent": {"O": 56, "Sr": 29}}, {"branches": 1, "range_cm-1": [818, 852], "kinetic_energy_percent": {"O": 99}}], "zero_point_energy_meV_per_atom": 54.5, "vibrational_free_energy_meV_per_atom": {"50 K": 54, "100 K": 52, "200 K": 40, "298 K": 19, "600 K": -83, "1000 K": -276}, "vibrational_entropy_J_per_K_mol_atoms": {"50 K": 1.8, "100 K": 6.8, "200 K": 16.6, "298 K": 24.2, "600 K": 39.8, "1000 K": 52.1}, "isochoric_heat_capacity_J_per_K_mol_atoms": {"50 K": 4.2, "100 K": 10.5, "200 K": 17.4, "298 K": 20.6, "600 K": 23.6, "1000 K": 24.4}, "isochoric_specific_heat_at_298_K_J_per_g_K": 0.395, "mean_on_site_force_constant_N_per_m": {"Sr": 115, "Ga": 270, "Ta": 557, "O": 178}, "rms_displacement_along_one_axis_at_298_K_Å": {"Sr": 0.083, "Ga": 0.061, "Ta": 0.055, "O": 0.092}, "rms_displacement_along_one_axis_at_0_K_Å": {"Sr": 0.04, "Ga": 0.035, "Ta": 0.026, "O": 0.06}, "rms_displacement_by_axis_at_298_K_Å": {"Sr": {"a": 0.09, "b": 0.067, "c": 0.09}, "Ga": {"a": 0.057, "b": 0.068, "c": 0.057}, "Ta": {"a": 0.052, "b": 0.062, "c": 0.052}, "O": {"a": 0.095, "b": 0.086, "c": 0.095}}}, "structure": {"cell": {"a": 5.564, "b": 12.619, "c": 5.555}, "sites": [["Sr", "4i", 0, 0.3515, 0], ["Sr", "4j", 0, 0.1446, 0.5], ["Ga", "2a", 0, 0, 0], ["Ta", "2c", 0.5, 0, 0.5], ["O", "4i", 0, 0.1589, 0], ["O", "4j", 0, 0.34, 0.5], ["O", "8o", 0.2508, 0, 0.2518]], "relaxed_in": "r²SCAN", "starting_structure": "a guess, made by putting other elements into another crystal's structure, and relaxing or resizing it with learned potentials"}, "ground_state": {"method": "r²SCAN", "program": "dft", "energy_above_hull_meV_per_atom": 0, "magnetic_order": "none"}, "notes_on_the_results": {"notes": ["The optical frequencies at Γ are without the shift of the longitudinal modes, which takes none above the highest.", "The zone's boundary is listed only where a wave doubles the cell. The softest mode there has 54% of its kinetic energy on O and 46% on Sr, and moves the atoms mostly along a. O moves furthest."]}, "run_times": {"this_property": ["r²SCAN single point, 65 runs: from 13 s (14 atoms, 48 k-points) to 35 s (28 atoms, 24 k-points) on 4 vCPUs (AMD EPYC), summing to 28 min.", "r²SCAN DFPT permittivity and Born charges with their ground state (14 atoms, 48 k-points, further k-points of its own for the field's response): 21 s on 16 vCPUs (AMD EPYC).", "phonopy, phonon spectrum and thermal properties from given force constants (14 atoms): 4 s on 4 vCPUs (AMD EPYC).", "phonopy, phonon density of states from given force constants (14 atoms): 2 s on 4 vCPUs (AMD EPYC).", "phonopy, phonon dispersion from given force constants (14 atoms): 2 s on 4 vCPUs (AMD EPYC).", "Together these used 2.0 vCPU-hours."]}}